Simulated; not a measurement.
{"film": "amorphous In–Ga oxide (In:Ga = 1:2)", "defect": "two H in an oxygen vacancy", "series": "Pairs of H in oxygen vacancies in amorphous In–Ga oxide (In:Ga = 1:2), from site to site", "method": "Plane-wave PAW DFT in our DFT code, at the one k-point (¼, ¼, ¼) and at the film's own fixed lattice. r²SCAN found the structures, with the middle of a smooth cutoff at 330 eV in the searches and then at 540 eV. HSE06, DD-PBE0 and HISS are single points at those structures, at 510 eV. DD-PBE0 has 1/ε∞ = 0.284 of exact exchange, by the film's calculated ε∞, and HISS is a double range-separated hybrid. An even number of electrons was relaxed without spin, and then tested for a lower magnetic state in r²SCAN, but in the hybrids only at saddles with a narrow gap. \"HSE06, relaxed\" is no single point, but has each structure converged again in HSE06. At each charge DFT relaxed starting structures about the site, and for a full shell that stayed there a learned potential proposed more. The lowest form at the site was taken, which needn't be the lowest in the cell. Where hops were searched, it then settled, step by step, into any lower minimum that it reaches with its electrons kept, either over less than 0.2 eV or, if that minimum is no hop away, by a way no higher than its lowest hop. Values are for the settled form unless they say otherwise. At charge 0 only forms with both H on metals were searched, and others may lie lower. At +2, which was searched less widely, the pair is H₂, or one H on metal with a hydroxyl near it. A hop moves an O or H by over 1.5 Å to another site, or changes what an H is bonded to. It keeps any trapped electrons at every minimum and saddle on its way, and in r²SCAN has a barrier back of at least 0.15 eV. Its barrier is r²SCAN's highest saddle over the start, with no zero-point energy or correction for images. Where it has several, those within 0.1 eV of that one were tested too, and some lower ones, as where its prefactor is large. Its rate adds the waiting time over any of them that lengthens the wait by a quarter or more in some method. An untested one may still be the slowest. A rate is along that one way, and counts no time in any minimum but the start. A hop's end may fall further. A single hop may be undone, so these aren't the activation energies of diffusion. Climbing-image nudged elastic bands (NEBs) ran towards the likeliest neighbouring minima. A saddle was sought at each hump, and any that converged was relaxed down both sides, until saddles, or NEBs with no hump, joined the two ends, or a few rounds had run. The lowest hops found are given, with each sort of end in turn. Rates are from harmonic transition-state theory with quantum modes and no thermal expansion, times Skodje and Truhlar's tunnelling factor for a parabolic barrier. A prefactor is one saddle's rate divided by exp(−barrier/kT), so it includes the zero-point energy, which the barrier leaves out. Every method's rate has r²SCAN's prefactor, in which any other mode within 15 cm⁻¹ of zero counts as 15. The modes are the whole cell's, at the lower cutoff. Structures and charges are r²SCAN's. In, Ga and Zn count as bonded to O within 2.65, 2.35 and 2.5 Å, and to H within 2.45, 2.2 and 2.25. A bond to O is broken or made if it passes that by 0.15 Å on both sides. Coordinates are in Å from the O, the vacant site, the H or the middle of two H.", "film's_making": "The film is modelled by 8 cubic, periodic and stoichiometric cells of 180 atoms, with no surface and no hydrogen of their own. A learned potential cooled each from a melt, at 10 K/ps from 1,900 to 700 K, at no pressure. r²SCAN relaxed the cells to zero pressure, though a cube keeps a shear stress of about 1 GPa, and aged them: it put a vacancy (neutral, and +2) or a proton at each O, or a hydride beside each metal atom, relaxed, undid that and relaxed again, and kept any form that was over 0.04 eV lower with no O–O or metal–metal bond. A wider search can still find lower ones. A sputtered or ALD film isn't made so, and its structure may differ.", "known_errors": "At 34 sites r²SCAN's search was repeated with twice the effort and another seed. Of their 50 lowest barriers, 37 stayed within 0.05 eV. The rest moved by a median of 24%, and three several-fold, mostly as the defect began in another form. At the full cutoff and with opposite finite differences, 12 hops' r²SCAN prefactors moved by 0.08 of a decade (root mean square; 20%), but the harmonic approximation itself wasn't tested. Converged again in cells eight times as large, in r²SCAN at the lower cutoff, 61 barriers moved by 0.10 eV (root mean square; 12% of their mean), and most where the defect rearranges the film widely. Nine more had saddles whose filled level lay over r²SCAN's conduction edge or within 0.3 eV of it, and at least four of those ionised. Even with their electrons kept at the defect, the nine fell by 25% on average (17% in HSE06 at those structures), and two by over 75%. At the same structures, 31 r²SCAN barriers differed in VASP by 0.05 eV (root mean square; 6%). Against the RPA at the same structures, 36 barriers of defects with H were on average 12% lower in r²SCAN, and 7 to 8% in HSE06 and DD-PBE0, while HISS's scattered by 12%. For 24 of bare vacancies, the root mean square difference was 5% in HSE06 and DD-PBE0, 10% in r²SCAN and 14% in HISS.", "lab_check": "We found no measured barrier or rate that is known to be this defect's, so these values are unchecked. Models of films' anneals and transistors' drift that were built on like calculations have missed their tests against measurements.", "cell": {"atoms": "In24 Ga48 O108", "side_Å": 13.1, "film's_density_g/cm³": 5.82}, "site": "cell 2, site 166 (Ga4), an O that was chosen at random, apart from its cell's others", "charges": [{"charge": "0", "start": {"vacant_O_site_in_the_perfect_film": {"its_metals_(and_how_many_O_each_has)": "Ga at 1.88 Å (4 O), Ga at 1.94 Å (5 O), Ga at 2.03 Å (5 O), Ga at 2.07 Å (6 O)", "Bader_charge_e": -1.35, "electron's_potential_energy_over_the_mean_at_O_eV": -0.09}, "hydrogen_is": "two H on metals", "hydrogen": [{"nearest_O_Å": 2.392, "its_metals": "Ga at 1.56 Å (3 O), Ga at 1.91 Å (4 O)", "other_H_Å": 2.234, "Bader_charge_e": -0.46}, {"nearest_O_Å": 2.293, "its_metals": "Ga at 1.67 Å (4 O), Ga at 1.83 Å (5 O)", "other_H_Å": 2.234, "Bader_charge_e": -0.52}]}, "search": "31 relaxations at neighbouring places, 17 NEBs and 29 saddles", "ionising": "It can give electrons to the conduction band, as it becomes H₂. In r²SCAN the lowest such way found has its top 1.97 eV over the start. That is only an upper bound, and has no rate, since the band lies well over its true edge at this k-point.", "hops": [{"hop": "H moves among the metals", "saddles_on_the_way": 2, "H_moves_Å": [2.41, 0.99], "film's_change": {"furthest_move": "O by 1.74 Å", "move_over_0.5_Å": "5 O and 1 Ga", "bonds_broken": "1 In–O and 2 Ga–O", "bonds_made": "2 In–O and 1 Ga–O"}, "saddle": {"its_unstable_mode_moves_most": "H", "hydrogen": [{"nearest_O_Å": 2.292, "its_metals": "Ga at 1.58 Å (3 O)", "other_H_Å": 2.23, "Bader_charge_e": -0.45}, {"nearest_O_Å": 2.41, "its_metals": "Ga at 1.70 Å (3 O), Ga at 1.85 Å (3 O)", "other_H_Å": 2.23, "Bader_charge_e": -0.52}], "imaginary_wavenumber_cm⁻¹": 229}, "end": {"hydrogen_is": "two H on metals", "hydrogen": [{"nearest_O_Å": 2.298, "its_metals": "Ga at 1.67 Å (3 O), Ga at 1.78 Å (4 O)", "other_H_Å": 2.372, "Bader_charge_e": -0.52}, {"nearest_O_Å": 2.457, "its_metals": "Ga at 1.65 Å (3 O), Ga at 1.75 Å (3 O)", "other_H_Å": 2.372, "Bader_charge_e": -0.49}]}, "end_over_the_start_eV": {"r²SCAN": 0.86, "HSE06": 1.06, "DD-PBE0": 1.13, "HISS": 1.35, "HSE06, relaxed": 1.06}, "barrier_eV": {"r²SCAN": 1.13, "HSE06": 1.31, "DD-PBE0": 1.38, "HISS": 1.63, "HSE06, relaxed": 1.31}, "barrier's_range_across_methods": {"eV": 0.5, "percent_of_their_mean": 37}, "zero-point_change_eV": -0.13, "rates": {"100 °C": {"prefactor_THz": 330.0, "log10_of_the_rate_per_second": {"r²SCAN": -0.8, "HSE06": -3.2, "DD-PBE0": -4.2, "HISS": -7.5, "HSE06, relaxed": -3.2}, "range_in_decades": 6.7, "H's_rate_over_D's": 1.5}, "250 °C": {"prefactor_THz": 170.0, "log10_of_the_rate_per_second": {"r²SCAN": 3.3, "HSE06": 1.6, "DD-PBE0": 0.9, "HISS": -1.5, "HSE06, relaxed": 1.6}, "range_in_decades": 4.8, "H's_rate_over_D's": 1.4}, "400 °C": {"prefactor_THz": 130.0, "log10_of_the_rate_per_second": {"r²SCAN": 5.7, "HSE06": 4.3, "DD-PBE0": 3.8, "HISS": 1.9, "HSE06, relaxed": 4.3}, "range_in_decades": 3.7, "H's_rate_over_D's": 1.3}}}, {"hop": "from two H on metals to one H on metal and a hydroxyl", "saddles_on_the_way": 1, "H_moves_Å": [2.36, 0.06], "film's_change": {"furthest_move": "Ga by 0.70 Å", "move_over_0.5_Å": "1 Ga"}, "saddle": {"its_unstable_mode_moves_most": "H", "hydrogen": [{"nearest_O_Å": 1.059, "next_O_Å": 2.61, "between_those_O_Å": 3.49, "nearest_O's_metals": "Ga at 1.92 Å (4 O), In at 2.15 Å (5 O), In at 2.26 Å (6 O)", "other_H_Å": 3.343, "Bader_charge_e": 0.41}, {"nearest_O_Å": 2.262, "its_metals": "Ga at 1.67 Å (4 O), Ga at 1.98 Å (5 O), Ga at 2.12 Å (4 O)", "other_H_Å": 3.343, "Bader_charge_e": -0.54}], "atoms_within_3.5_Å_of_the_moving_H_xyz": "H 0.00 0.00 0.00; O -0.03 0.28 -1.02; Ga 0.28 -0.11 1.86; Ga 1.89 0.22 -1.00; In -1.21 2.07 -0.85; O -1.52 -1.06 1.84; In -1.38 -0.99 -2.32; O 2.28 -1.59 -1.03; O -2.83 -0.06 -0.95; O -1.57 -2.62 -0.89; O 2.61 1.84 -0.50; O 0.15 3.22 0.32; O -0.26 1.33 2.96; O -2.44 2.06 0.84; H 3.29 -0.28 0.52; Ga -1.84 -2.67 0.97", "imaginary_wavenumber_cm⁻¹": 34}, "end": {"hydrogen_is": "one H on metal and a hydroxyl", "hydrogen": [{"nearest_O_Å": 1.0, "next_O_Å": 1.77, "between_those_O_Å": 2.75, "nearest_O's_metals": "Ga at 2.00 Å (3 O), In at 2.17 Å (5 O), In at 2.22 Å (6 O)", "other_H_Å": 4.335, "Bader_charge_e": 0.61}, {"nearest_O_Å": 2.334, "its_metals": "Ga at 1.70 Å (4 O), Ga at 1.85 Å (5 O), Ga at 2.13 Å (3 O)", "other_H_Å": 4.335, "Bader_charge_e": -0.54}], "trapped_electrons": {"of_the_highest_filled_level": "Ga with 3 O has 23% (and gains 0.68 e), Ga with 3 O has 18% (and gains 0.57 e)", "closest_of_those_metals": "Ga–Ga at 2.45 Å, against 3.18 in the perfect film"}}, "end_over_the_start_eV": {"r²SCAN": 0.68, "HSE06": 0.68, "DD-PBE0": 0.73, "HISS": 0.9, "HSE06, relaxed": 0.68}, "barrier_eV": {"r²SCAN": 1.21, "HSE06": 1.3, "DD-PBE0": 1.37, "HISS": 1.65, "HSE06, relaxed": 1.32}, "barrier's_range_across_methods": {"eV": 0.44, "percent_of_their_mean": 32}, "zero-point_change_eV": -0.07, "rates": {"100 °C": {"prefactor_THz": 72.0, "log10_of_the_rate_per_second": {"HSE06": -3.7, "DD-PBE0": -4.6, "HISS": -8.4, "HSE06, relaxed": -3.9}, "range_in_decades": 4.7, "H's_rate_over_D's": 1.0}, "250 °C": {"prefactor_THz": 54.0, "log10_of_the_rate_per_second": {"HSE06": 1.2, "DD-PBE0": 0.6, "HISS": -2.2, "HSE06, relaxed": 1.1}, "range_in_decades": 3.4, "H's_rate_over_D's": 1.0}, "400 °C": {"prefactor_THz": 48.0, "log10_of_the_rate_per_second": {"HSE06": 3.9, "DD-PBE0": 3.4, "HISS": 1.3, "HSE06, relaxed": 3.8}, "range_in_decades": 2.6, "H's_rate_over_D's": 1.0}}, "notes": ["At the saddle, in r²SCAN, the highest filled level lies over the conduction edge or within 0.3 eV of it, so in a larger cell the band may take its electrons."]}, {"hop": "from two H on metals to H₂", "saddles_on_the_way": 1, "H_moves_Å": [3.45, 3.78], "film's_change": {"furthest_move": "O by 0.91 Å", "move_over_0.5_Å": "2 O", "bonds_broken": "3 In–O", "bonds_made": "2 In–O and 2 Ga–O"}, "saddle": {"its_unstable_mode_moves_most": "H", "hydrogen": [{"nearest_O_Å": 2.228, "its_metals": "Ga at 1.72 Å (4 O)", "other_H_Å": 0.892, "Bader_charge_e": -0.19}, {"nearest_O_Å": 2.221, "its_metals": "Ga at 2.01 Å (4 O), Ga at 2.09 Å (4 O), Ga at 2.20 Å (3 O)", "other_H_Å": 0.892, "Bader_charge_e": -0.06}], "imaginary_wavenumber_cm⁻¹": 651}, "end": {"hydrogen_is": "H₂", "hydrogen": [{"nearest_O_Å": 2.166, "other_H_Å": 0.743, "Bader_charge_e": -0.01}, {"nearest_O_Å": 2.065, "other_H_Å": 0.743, "Bader_charge_e": 0.0}], "trapped_electrons": {"of_the_highest_filled_level": "Ga with 4 O has 21% (and gains 0.70 e), Ga with 4 O has 14% (and gains 0.40 e)", "closest_of_those_metals": "Ga–Ga at 2.46 Å, against 2.82 in the perfect film"}}, "end_over_the_start_eV": {"r²SCAN": 0.63, "HSE06": 0.74, "DD-PBE0": 0.8, "HISS": 1.02, "HSE06, relaxed": 0.73}, "barrier's_range_across_methods": {"eV": 0.53, "percent_of_their_mean": 21}, "zero-point_change_eV": -0.09, "rates": {"100 °C": {"prefactor_THz": 1500.0, "log10_of_the_rate_per_second": {"HSE06": -17.4, "DD-PBE0": -18.6, "HISS": -22.6, "HSE06, relaxed": -17.5}, "range_in_decades": 5.2, "H's_rate_over_D's": 1.5}, "250 °C": {"prefactor_THz": 990.0, "log10_of_the_rate_per_second": {"HSE06": -8.3, "DD-PBE0": -9.1, "HISS": -12.0, "HSE06, relaxed": -8.3}, "range_in_decades": 3.7, "H's_rate_over_D's": 1.4}, "400 °C": {"prefactor_THz": 820.0, "log10_of_the_rate_per_second": {"HSE06": -3.2, "DD-PBE0": -3.8, "HISS": -6.0, "HSE06, relaxed": -3.2}, "range_in_decades": 2.9, "H's_rate_over_D's": 1.4}}, "notes": ["At the saddle, in r²SCAN, the highest filled level lies over the conduction edge or within 0.3 eV of it, so in a larger cell the band may take its electrons."]}]}], "note_on_the_runs": "A run of rough relaxations has up to four, with the time of all and the steps of the longest.", "run_times": ["rough r²SCAN relaxations of a search, in our DFT code, 8 runs (181 atoms): 539 to 1,076 s each on 4 vCPUs (AMD EPYC).", "rough r²SCAN bands, with their saddles and descents, in our DFT code, 14 runs (181 atoms): 543 to 4,649 s each on 8 vCPUs (AMD EPYC, Intel Xeon).", "rough r²SCAN bands, with their saddles and descents, in our DFT code, 3 runs (181 atoms): 1,541 to 4,451 s each on 4 vCPUs (AMD EPYC, Intel Xeon).", "r²SCAN saddle search and single point, in our DFT code, 4 runs (181 atoms): 503 to 937 s each on 8 vCPUs (Intel Xeon).", "single points in HSE06, DD-PBE0, HISS, with the search for lower states, in our DFT code, 6 runs (181 atoms): 48 to 116 s each on one H100.", "HSE06 saddle search and single point, in our DFT code, 3 runs (181 atoms): 34 to 42 s each on one H100.", "r²SCAN relaxation and single point, in our DFT code, 3 runs (181 atoms): 265 to 423 s each on 8 vCPUs (Intel Xeon).", "HSE06 relaxation and single point, in our DFT code, 3 runs (181 atoms): 25 to 44 s each on one H100.", "the whole cell's rough r²SCAN force constants, by finite differences, in our DFT code, 5 runs (181 atoms): 195 to 235 s each on one H100.", "single points in r²SCAN, HSE06, DD-PBE0, HISS, with the search for lower states, in our DFT code, 2 runs (181 atoms): 41 to 44 s each on one H100."]}